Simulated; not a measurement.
{"formula": "Ba4Nb2TeO12", "space_group": "R3m", "property": "infrared spectrum", "method": {"name": "r²SCAN, from the harmonic vibrations at Γ and the Born charges", "program": "dft", "known_error": "In our tests of r²SCAN on 200 measured infrared and Raman lines of 41 crystals, half of the frequencies were within 1.6% and nine in ten within 7%, soft ones worst, but no intensity was compared with a measurement."}, "notes": ["By symmetry, the optical modes are 14A1 + 18E, seen in both Raman and infrared spectra; and 4A2, seen in neither.", "Only a few kinds of bond are examined in naming a mode's motion, so it may also stretch others.", "The lines are at their harmonic, transverse frequencies. Stability away from Γ wasn't calculated. Intensities are areas, averaged over directions and for a mole of the formula as it's written. A relative one has the largest as 100, and is null where symmetry forbids the line. Brackets give the direction of the field that is absorbed. Only the main shares of the kinetic energy are given.", "The values leave out spin–orbit coupling.", "The remaining notes are on the crystal's structure and ground state.", "In a wide-gap oxide of Ti, V, Nb, Ta, Mo or W, the gap in r²SCAN is typically 0 to 15% below the measured edge of absorption, by our tests."], "caution": "Some of these results are doubtful; see the notes after them.", "structure": {"cell": {"a": 5.793, "c": 28.393}, "sites": [["Ba", "3a", 0, 0, 0], ["Ba", "3a", 0, 0, 0.1478], ["Ba", "3a", 0, 0, 0.4228], ["Ba", "3a", 0, 0, 0.576], ["Nb", "3a", 0, 0, 0.2854], ["Nb", "3a", 0, 0, 0.8642], ["Te", "3a", 0, 0, 0.7063], ["O", "9b", 0.161, 0.839, 0.7402], ["O", "9b", 0.1695, 0.8305, 0.5023], ["O", "9b", 0.1711, 0.8289, 0.9172], ["O", "9b", 0.1721, 0.8279, 0.3299]], "relaxed_in": "r²SCAN", "starting_structure": "a guess, made by putting other elements into another crystal's structure, and relaxing or resizing it with learned potentials"}, "values": {"infrared_active_lines": 32, "strongest_line_cm-1": 213, "its_intensity_km_per_mol": 3434, "total_intensity_km_per_mol": 19852, "highest_polar_longitudinal_frequency_cm-1": 863, "lines": [{"frequency_cm-1": 80, "symmetry": "E (⊥ c)", "relative_intensity": 14, "raman_active": true, "kinetic_energy": "Ba 83%"}, {"frequency_cm-1": 85, "symmetry": "A2", "relative_intensity": null, "raman_active": false, "kinetic_energy": "O 100%"}, {"frequency_cm-1": 90, "symmetry": "E (⊥ c)", "relative_intensity": 3, "raman_active": true, "kinetic_energy": "Ba 68%"}, {"frequency_cm-1": 95, "symmetry": "A1 (∥ c)", "relative_intensity": 0, "raman_active": true, "kinetic_energy": "Ba 99%"}, {"frequency_cm-1": 108, "symmetry": "A1 (∥ c)", "relative_intensity": 13, "raman_active": true, "kinetic_energy": "Ba 82%"}, {"frequency_cm-1": 111, "symmetry": "E (⊥ c)", "relative_intensity": 5, "raman_active": true, "kinetic_energy": "Ba 88%"}, {"frequency_cm-1": 120, "symmetry": "A1 (∥ c)", "relative_intensity": 0, "raman_active": true, "kinetic_energy": "Ba 97%"}, {"frequency_cm-1": 130, "symmetry": "A1 (∥ c)", "relative_intensity": 2, "raman_active": true, "kinetic_energy": "Ba 61%, Nb 23%"}, {"frequency_cm-1": 133, "symmetry": "E (⊥ c)", "relative_intensity": 15, "raman_active": true, "kinetic_energy": "O 76%, Ba 18%"}, {"frequency_cm-1": 147, "symmetry": "E (⊥ c)", "relative_intensity": 35, "raman_active": true, "kinetic_energy": "Ba 55%, O 25%"}, {"frequency_cm-1": 148, "symmetry": "A2", "relative_intensity": null, "raman_active": false, "kinetic_energy": "O 100%"}, {"frequency_cm-1": 153, "symmetry": "E (⊥ c)", "relative_intensity": 2, "raman_active": true, "kinetic_energy": "O 45%, Nb 29%, Ba 25%"}, {"frequency_cm-1": 173, "symmetry": "E (⊥ c)", "relative_intensity": 1, "raman_active": true, "kinetic_energy": "O 65%, Te 15%"}, {"frequency_cm-1": 183, "symmetry": "A1 (∥ c)", "relative_intensity": 0, "raman_active": true, "kinetic_energy": "Nb 43%, Te 34%, O 20%"}, {"frequency_cm-1": 213, "symmetry": "E (⊥ c)", "relative_intensity": 100, "raman_active": true, "kinetic_energy": "O 55%, Nb 35%"}, {"frequency_cm-1": 233, "symmetry": "A2", "relative_intensity": null, "raman_active": false, "kinetic_energy": "O 100%"}, {"frequency_cm-1": 234, "symmetry": "E (⊥ c)", "relative_intensity": 65, "raman_active": true, "kinetic_energy": "O 81%"}, {"frequency_cm-1": 255, "symmetry": "A1 (∥ c)", "relative_intensity": 2, "raman_active": true, "kinetic_energy": "Nb 72%, O 16%"}, {"frequency_cm-1": 294, "symmetry": "E (⊥ c)", "relative_intensity": 16, "raman_active": true, "kinetic_energy": "O 94%"}, {"frequency_cm-1": 299, "symmetry": "A2", "relative_intensity": null, "raman_active": false, "kinetic_energy": "O 100%"}, {"frequency_cm-1": 310, "symmetry": "E (⊥ c)", "relative_intensity": 4, "raman_active": true, "kinetic_energy": "O 88%"}, {"frequency_cm-1": 337, "symmetry": "A1 (∥ c)", "relative_intensity": 59, "raman_active": true, "kinetic_energy": "O 69%, Nb 15%"}, {"frequency_cm-1": 340, "symmetry": "E (⊥ c)", "relative_intensity": 1, "raman_active": true, "kinetic_energy": "O 69%, Te 17%"}, {"frequency_cm-1": 382, "symmetry": "E (⊥ c)", "relative_intensity": 0, "raman_active": true, "kinetic_energy": "O 92%"}, {"frequency_cm-1": 399, "symmetry": "A1 (∥ c)", "relative_intensity": 2, "raman_active": true, "kinetic_energy": "O 99%"}, {"frequency_cm-1": 408, "symmetry": "E (⊥ c)", "relative_intensity": 0, "raman_active": true, "kinetic_energy": "O 99%"}, {"frequency_cm-1": 420, "symmetry": "A1 (∥ c)", "relative_intensity": 0, "raman_active": true, "kinetic_energy": "O 91%"}, {"frequency_cm-1": 454, "symmetry": "A1 (∥ c)", "relative_intensity": 0, "raman_active": true, "kinetic_energy": "O 88%"}, {"frequency_cm-1": 493, "symmetry": "E (⊥ c)", "relative_intensity": 10, "raman_active": true, "kinetic_energy": "O 98%", "motion": "stretches Te–O and Nb–O"}, {"frequency_cm-1": 569, "symmetry": "E (⊥ c)", "relative_intensity": 82, "raman_active": true, "kinetic_energy": "O 91%", "motion": "stretches Nb–O"}, {"frequency_cm-1": 585, "symmetry": "A1 (∥ c)", "relative_intensity": 57, "raman_active": true, "kinetic_energy": "O 92%", "motion": "stretches Nb–O and Te–O"}, {"frequency_cm-1": 664, "symmetry": "E (⊥ c)", "relative_intensity": 27, "raman_active": true, "kinetic_energy": "O 90%", "motion": "stretches Te–O"}, {"frequency_cm-1": 706, "symmetry": "E (⊥ c)", "relative_intensity": 50, "raman_active": true, "kinetic_energy": "O 82%, Nb 18%", "motion": "stretches Nb–O"}, {"frequency_cm-1": 738, "symmetry": "A1 (∥ c)", "relative_intensity": 4, "raman_active": true, "kinetic_energy": "O 97%", "motion": "stretches Te–O"}, {"frequency_cm-1": 779, "symmetry": "A1 (∥ c)", "relative_intensity": 5, "raman_active": true, "kinetic_energy": "O 94%", "motion": "stretches Nb–O"}, {"frequency_cm-1": 861, "symmetry": "A1 (∥ c)", "relative_intensity": 1, "raman_active": true, "kinetic_energy": "O 95%", "motion": "stretches Nb–O"}]}, "ground_state": {"method": "r²SCAN", "program": "dft", "energy_above_hull_meV_per_atom": 1, "magnetic_order": "none"}, "notes_on_the_results": {"notes": ["The second strongest line, at 569 cm⁻¹, is 82% as strong as the strongest, so a small error could make them change places.", "The Born charges, as means over directions and each element's atoms, are 2.86 for Ba, 6.15 for Nb, 5.58 for Te and −2.44 for O. A line's dipole needn't follow from the mean Born charges, since their principal values run from 2.16 to 3.42 for Ba, from 4.31 to 7.38 for Nb and from −4.84 to −1.47 for O."]}, "run_times": {"this_property": ["r²SCAN DFPT Γ-point phonons, permittivity and Born charges with their ground state (19 atoms, 32 k-points, further k-points of its own for the field's response): 43 s on 16 vCPUs (AMD EPYC)."]}}